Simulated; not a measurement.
{"formula": "Y2InSi2", "space_group": "Pbam", "property": "orbital make-up of the electronic states", "method": {"name": "r²SCAN, with Löwdin's projections of the states", "program": "our DFT code", "known_error": "In our tests on 61 crystals, our DFT code and VASP agreed within 0.05 eV on a centre and 1 point on a share nine times in ten, but another choice of orbitals often changes a share by 10 to 60% of itself, and typically moves a centre by 0.1 eV, or by 0.3 for an early metal's d and 0.7 for a metal's p."}, "notes": ["Our DFT code projects the states on free atoms' orbitals, made orthogonal by Löwdin's method, and our own script averages over energy, so counts and shares are approximate.", "A shell's centre is the mean energy of the middle 80% of its filled states, over all its element's atoms, and its marks are the means around their 10% and 90% points. Its count includes its share of the bonds, so a formally empty shell has one too.", "Energies are from the Fermi level, and states are counted down to −17 eV. A shell may have gaps between its marks, so its centre is a mean and needn't be a level. Weight in a distant band can pull a mark far out, and the centre too.", "Densities of states are of both spins, and are converged to about 5%, except beside narrow peaks and in dips. Those at the Fermi level are averaged over about 0.1 eV, so beside a steep edge they take in its tail.", "The rest of the states lies in shells that aren't named, such as most elements' outer s, or in no orbital, as between the atoms. Most metals' empty p shells aren't projected on, so their neighbours' counts and shares take in part of that weight.", "The d shell of Y is wide enough to take in part of the neighbours' states, so its weight in the filled states and at the Fermi level can be too high.", "These states are calculated without spin–orbit coupling, which would split In 5p."], "caution": "The crystal's structure or ground state is in some doubt; see the notes after the results.", "values": {"filled_shells": {"Y 4d": {"electrons_per_atom": 2.2, "centre_eV": -2.54, "lower_mark_eV": -7.3, "upper_mark_eV": -0.5}, "In 5s": {"electrons_per_atom": 1.2, "centre_eV": -5.8, "lower_mark_eV": -8.5, "upper_mark_eV": -1.3}, "In 5p": {"electrons_per_atom": 2.1, "centre_eV": -3.04, "lower_mark_eV": -7.4, "upper_mark_eV": -0.9}, "Si 3p": {"electrons_per_atom": 2.9, "centre_eV": -3.48, "lower_mark_eV": -7.3, "upper_mark_eV": -1.3}}, "states_at_the_fermi_level_per_eV_per_atom": 0.3, "mean_states_per_eV_per_atom_in_ranges_from_the_fermi_level": {"−1.5 to 0 eV": 0.36, "−0.3 to 0 eV": 0.36, "0 to 0.3 eV": 0.3, "0 to 1.5 eV": 0.53}, "shares_at_the_fermi_level_percent": {"Y 4d": 54, "Si 3p": 17, "In 5p": 12, "In 5s": 8, "the rest": 10}, "states_at_the_fermi_level_per_eV_per_atom_of_its_element": {"Y 4d": 0.41, "In 5s": 0.12, "In 5p": 0.18, "Si 3p": 0.13}}, "structure": {"cell": {"a": 7.348, "b": 14.257, "c": 4.2}, "sites": [["Y", "4g", 0.1041, 0.2187, 0], ["Y", "4g", 0.2415, 0.9649, 0], ["In", "4h", 0.0631, 0.6184, 0.5], ["Si", "4h", 0.0547, 0.0776, 0.5], ["Si", "4h", 0.1864, 0.8128, 0.5]], "relaxed_in": "r²SCAN", "starting_structure": "a guess, made by putting other elements into another crystal's structure, and relaxing or resizing it with learned potentials"}, "ground_state": {"method": "r²SCAN", "program": "our DFT code", "energy_above_hull_meV_per_atom": 12, "magnetic_order": "none"}, "notes_on_the_results": {"notes": ["Within 1.5 eV of the Fermi level the density of states, per eV and atom and averaged over about 0.1 eV, is highest (0.84) at the upper end of that range. Within 1.5 eV of the Fermi level it is lowest (0.30) at +0.05 eV.", "The remaining notes are on the crystal's structure and ground state.", "Learned potentials relaxed some other structures of this formula and put them higher, and DFT didn't calculate them, so one may still be lower."]}, "run_times": {"this_property": ["Our DFT code, r²SCAN single point with density of states (20 atoms, 135 k-points, 720-point k-mesh for the density of states): 51 s on 16 vCPUs (AMD EPYC)."]}}